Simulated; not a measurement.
{"formula": "CmIO5", "space_group": "C2/c", "property": "Bader charges", "method": {"name": "r²SCAN, with Bader's analysis of the density", "program": "our DFT code", "known_error": "In our tests on over 100 crystals, our DFT code's and VASP's mean charges of an element differed by 0.01 e in the median, and by about 0.3 e at most, in perchlorates, where our DFT code's match a calculation with all the electrons."}, "notes": ["A Bader charge is not an oxidation state: in a salt it's usually smaller, and in an alloy it also counts how the atoms share the space.", "Our own script averages the atoms' charges, and gives any maximum of the density on a bond between two like atoms of a non-metal or metalloid to those atoms.", "The values leave out spin–orbit coupling.", "The remaining notes are on the crystal's structure and ground state.", "Rough estimates, from structures that learned potentials relaxed, put some other structures of this formula higher, and DFT didn't calculate them.", "Nearly all the compounds of Cm from which the hull is built are copies of like elements' compounds, so a missing competing phase is likelier than usual.", "The gap in r²SCAN is typically 20 to 30% too narrow, by our tests.", "With spin–orbit coupling a gap in r²SCAN is usually too narrow, so it needn't be nearer the real one than the gap without.", "r²SCAN can choose the wrong magnetic order, or give one to a crystal that really has none."], "values": {"mean_charges_e": {"Cm": 2.27, "I": 3.66, "O": -1.19}, "mean_basin_volumes_Å3": {"Cm": 17.0, "I": 8.7, "O": 15.3}}, "structure": {"cell": {"a": 9.01, "b": 6.524, "c": 7.677, "beta": 115.3}, "sites": [["Cm", "4e", 0, 0.4602, 0.25], ["I", "4a", 0, 0, 0], ["O", "4e", 0, 0.0787, 0.25], ["O", "8f", 0.0088, 0.2839, 0.9711], ["O", "8f", 0.2225, 0.0126, 0.6138]], "relaxed_in": "r²SCAN", "starting_structure": "a guess, made by putting other elements into another crystal's structure, with its cell estimated from like compounds, by learned potentials and a fit to DFT's volumes"}, "ground_state": {"method": "r²SCAN", "program": "our DFT code", "energy_above_hull_meV_per_atom": 24, "magnetic_order": "antiferromagnetic"}, "run_times": {"this_property": ["Our DFT code, r²SCAN single point with Bader charges (14 atoms, 192 k-points, spin-polarised): 32 s on 16 vCPUs (Intel Xeon)."]}}